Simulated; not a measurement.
{"property": "structure and energy of a dislocation's core", "host": "ZnTe", "host_structure": "zinc-blende", "dislocation": "perfect 60° dislocation", "burgers_vector": "1/2⟨110⟩, 4.32 Å long", "line": "⟨110⟩", "glide_plane": "{111}", "form": "glide set, with a 5/7 ring and a single period (rings as seen along the line)", "series": "The perfect 60° dislocation by host and by form, and the dislocations of ZnTe.", "cell": "A periodic cell of 288 atoms, 8.6 Å long along the line, has two straight dislocations of opposite sign. Each lies 21 Å from the nearest other, and the cell was strained to cancel its mean stress, except along the line. They were begun undissociated, and the cell is too small for widely split partials. The two cores are chemically unlike, and can carry opposite charges, which shifts each one's electrostatic potential.", "method": "Plane-wave PAW DFT, at 0 K, with no vibrations or spin–orbit coupling. Every run has a cutoff of 330 eV (the middle of its fade, and below the program's default for many elements), with the DFT code's larger frozen core for Te, and Gaussian smearing of 0.01 eV. r²SCAN relaxed the structures, at its own lattice. The values in HSE06 and a dielectric-dependent r²SCAN hybrid (12.7% exact exchange, which is 1/ε∞ in r²SCAN) are single points on those. Each supercell's energy follows the DFT code's search for lower electronic states, magnetic ones included. Forces are under 0.005 eV/Å on a 1×1×2 k-mesh that is shifted by a quarter step. The final energies and bands are on Γ-centred meshes, of 1×1×6 in r²SCAN, and 1×1×4 in HSE06 and the dielectric-dependent r²SCAN hybrid.", "search": "Classical potentials, fitted to other crystals of this sort or to this one, relaxed 9527 starts from elasticity, some after heating. DFT relaxed 4 of their low or well-known forms. The learned potential PET-MAD then relaxed 480 random leaps from the lowest, and DFT relaxed 3 of its other forms. Any that then split widely, glided or reacted with its partner is left out, though it may be lower. Only neutral, stoichiometric cells of this period were tried.", "definition": "Energies are for each Å of one dislocation, as the mean of the two. The excess is over the same atoms in the perfect crystal, and depends on this cell. The core's energy is that less the array's anisotropic elastic energy, such that a lone dipole of width d along x has 2 E_core + 2 K ln(d/b). So it depends on the choice of b as the core's radius. The excess volume is the cell's over the crystal's for the same atoms, at the crystal's length along the line. Forms are compared by the core's energy, with r²SCAN's elastic energies in every method.", "known_errors": "This kind of calculation missed its check against measurements. Only 4 of 11 HSE06 level depths were within a factor of 1.5 (median error 61%), and those of partials in CdTe, ZnSe and GaN, which charge each other in these cells, were 680–850% too deep. r²SCAN matched 9 of 11 imaged forms, no better than guessing, missing AlN's edge and GaN's mixed core. Two spacings in CdTe were 1% and 11% too wide. Energies and bond lengths are unchecked. For the lowest forms of 12 partials and Lomer dislocations, a cell with 1.8 times the atoms changed the core's energy by 0.005 eV/Å (2%) on average, and the array's HSE06 gap by 0.05 eV (5%). Split and metallic cores can change several times as much. In 19 random cases, twice as many leaps from another seed found a lower form twice, by up to 0.015 eV/Å (4%), and once missed the first search's, by 0.07 eV/Å (12%). In 58 tests of r²SCAN, PBEsol and RPBE on small cells, these settings gave forces within 0.5% of those at 600 eV with the default cores.", "doubts": ["Some of these results are doubtful; see the notes after them."], "excess_energy_eV_per_ang": {"r²SCAN": 0.77, "HSE06": 0.771, "dielectric-dependent r²SCAN hybrid": 0.798}, "in_r²SCAN": {"core_energy_eV_per_ang": 0.344, "elastic_energy_eV_per_ang": 0.426, "prefactor_K_eV_per_ang": 0.302, "excess_volume_ang3_per_ang": 0.8, "crystal": {"lattice_ang": {"a": 6.115}, "stiffness_GPa": {"C11": 72, "C12": 39, "C44": 34}}}, "forms": {"energy_over_r²SCAN's_lowest_form_eV_per_ang": {"Te core: a bonding that the learned potential proposed; Zn core: a bonding that the learned potential proposed, split or spread over 8 Å": {"r²SCAN": 0.0, "HSE06": 0.0, "dielectric-dependent r²SCAN hybrid": 0.0}, "another bonding, which relaxed from the start 'shuffle set, reconstructed'": {"r²SCAN": 0.008, "HSE06": 0.009, "dielectric-dependent r²SCAN hybrid": 0.009}}, "caution": "Some of these results are doubtful; see the notes after them.", "starts_that_gave_no_form_of_their_own": {"shuffle set, with a fivefold column": "The two dislocations glided towards each other."}, "notes_on_the_results": {"caution": ["The forms' two cores ended from 21 to 24 Å apart along x. The elastic term makes up for that only roughly: one 60° core of Si differed by 0.06 eV/Å (18%) between 17 and 21 Å."]}}, "Kohn_Sham_levels": {"about": "In eV above the perfect crystal's valence edge, as the potential at the atoms farthest from the cores places it, and at the mesh's k-points. They include the shifts from the array's strain. Where has_gap is false, bands overlap or are partly filled. bands has up to four filled and four empty ones that reach into the gap (in a magnetic cell each is one spin's), each as its lowest and highest level, its filling, and at its end nearest mid-gap its shares within 2.3 bonds of the Zn core and the Te core (where an even spread gives 0.11).", "r²SCAN": {"crystal's_gap": 1.8, "highest_filled_level": 0.73, "lowest_empty_level": 0.77, "has_gap": true}, "HSE06": {"crystal's_gap": 2.24, "highest_filled_level": 0.84, "lowest_empty_level": 1.2, "has_gap": true, "bands": [[0.02, 0.22, 1.0, 0.38, 0.02], [0.02, 0.37, 1.0, 0.88, 0.0], [0.39, 0.69, 1.0, 0.87, 0.0], [0.69, 0.84, 1.0, 0.83, 0.0], [1.2, 1.5, 0.0, 0.0, 0.86], [1.5, 1.64, 0.0, 0.0, 0.88], [1.96, 2.51, 0.0, 0.06, 0.39]]}, "dielectric-dependent r²SCAN hybrid": {"crystal's_gap": 2.5, "highest_filled_level": 0.82, "lowest_empty_level": 1.35, "has_gap": true}}, "structure_in_r²SCAN": {"about": "z is along the line, and y normal to {111}. The atoms nearest to a core are given as element, x, y and z in Å from its middle, and Löwdin charge in e (less the cell's mean). Atoms count as bonded within 1.2 times the crystal's bond, and like ones that share no unlike neighbour within 1.22 times their covalent radii's sum and 1.4 bonds (1.5 if both lack a neighbour). A core is named after the element of most of its oddly bonded atoms.", "cell_ang": [[20.42, -21.26, -0.97], [24.42, 21.26, 0.49], [0.0, 0.0, 8.65]], "Zn core": {"period_ang": 4.32, "in_8.65_ang_of_line": {"rings_of_3_4_5_or_7_atoms": {"5": 2, "7": 6}, "atoms_without_their_four_usual_neighbours": {"Zn bonded to 2 Te and 1 Zn": 2, "Zn bonded to 3 Te and 1 Zn": 2}}, "shortest_and_longest_bonds_ang": {"Zn–Te": [2.58, 2.91], "Zn–Zn": [2.33, 2.33]}, "least_and_greatest_bond_angle_deg": [92, 148], "least_and_greatest_Voronoi_volume_percent_over_the_crystal's": [-6.2, 14.1], "electron's_potential_energy_around_it_over_the_far_atoms'_eV": 0.28, "atoms": ["Zn -0.11 0.82 2.80 0.57", "Zn -0.11 0.82 7.13 0.57", "Zn 2.10 0.66 3.52 0.80", "Zn 2.10 0.66 7.84 0.80", "Te -2.38 -0.39 6.63 -1.08", "Te -2.38 -0.39 2.30 -1.08", "Te -0.61 3.24 5.98 -1.12", "Te -0.61 3.24 1.65 -1.12", "Te 3.33 -0.35 5.60 -1.07", "Te 3.33 -0.35 1.27 -1.07", "Zn -1.60 -2.95 7.01 1.03", "Zn -1.60 -2.95 2.69 1.03", "Te -0.10 -3.66 0.60 -1.02", "Te -0.10 -3.66 4.93 -1.02", "Zn -3.66 0.51 4.41 1.05", "Zn -3.66 0.51 0.09 1.05", "Zn 2.68 -2.90 5.27 1.03", "Zn 2.68 -2.90 0.95 1.03", "Te 2.94 3.23 3.66 -1.09", "Te 2.94 3.23 7.99 -1.09", "Zn -1.77 4.14 3.81 1.05", "Zn -1.77 4.14 8.14 1.05", "Zn 1.81 4.15 5.85 1.06", "Zn 1.81 4.15 1.52 1.06"]}, "Te core": {"period_ang": 4.32, "in_8.65_ang_of_line": {"rings_of_3_4_5_or_7_atoms": {"5": 2, "7": 6}, "atoms_without_their_four_usual_neighbours": {"Te bonded to 1 Te and 2 Zn": 2, "Te bonded to 1 Te and 3 Zn": 2}}, "shortest_and_longest_bonds_ang": {"Zn–Te": [2.57, 2.84], "Te–Te": [2.83, 2.83]}, "least_and_greatest_bond_angle_deg": [83, 134], "least_and_greatest_Voronoi_volume_percent_over_the_crystal's": [-6.4, 15.5], "electron's_potential_energy_around_it_over_the_far_atoms'_eV": -0.23, "atoms": ["Te 0.22 -0.39 0.37 -0.57", "Te 0.22 -0.39 4.69 -0.57", "Te -2.27 -0.42 3.34 -0.63", "Te -2.27 -0.42 7.66 -0.63", "Zn 2.31 0.75 3.62 1.04", "Zn 2.31 0.75 7.94 1.04", "Zn 0.65 -2.99 0.43 1.05", "Zn 0.65 -2.99 4.76 1.05", "Zn -3.23 0.84 5.45 1.02", "Zn -3.23 0.84 1.13 1.02", "Te 3.61 -0.23 5.94 -1.01", "Te 3.61 -0.23 1.62 -1.01", "Te 1.72 3.34 3.53 -1.03", "Te 1.72 3.34 7.85 -1.03", "Te -2.39 3.35 5.55 -1.03", "Te -2.39 3.35 1.22 -1.03", "Zn -2.82 -3.04 3.02 1.05", "Zn -2.82 -3.04 7.34 1.05", "Zn 0.34 4.16 1.33 1.03", "Zn 0.34 4.16 5.65 1.03", "Te 1.85 -3.84 2.58 -1.04", "Te 1.85 -3.84 6.91 -1.04", "Te -1.72 -3.97 0.82 -1.07", "Te -1.72 -3.97 5.15 -1.07"]}}, "notes_on_the_results": {"doubts": ["In r²SCAN this cell has little or no gap, so its energy and structure may depend on the few k-points along the line, and a hybrid's gap or moments there can be false."]}, "run_times": ["r²SCAN relaxations of a clean dipole's atoms and cell, in the DFT code, 5 runs (288 atoms): 37 to 70 s each on one H200.", "r²SCAN single point of a clean dipole, with a search for lower electronic states, in the DFT code (288 atoms): 35 s on one H200.", "HSE06 single point of a clean dipole, with a search for lower electronic states, in the DFT code (288 atoms): 49 s on one H200.", "dielectric-dependent r²SCAN hybrid single point of a clean dipole, with a search for lower electronic states, in the DFT code (288 atoms): 74 s on one H100.", "r²SCAN relaxations of a clean dipole's atoms and cell, in the DFT code (288 atoms): 55 s on one H100.", "a search for other forms of the cores, with the learned potential PET-MAD, 3 runs (288 atoms): 348 to 590 s each on 16 vCPUs (AMD EPYC, Intel Xeon).", "r²SCAN single point of the perfect supercell, with a search for lower electronic states, in the DFT code (288 atoms): 27 s on one H200.", "HSE06 single point of the perfect supercell, with a search for lower electronic states, in the DFT code (288 atoms): 41 s on one H200.", "dielectric-dependent r²SCAN hybrid single point of the perfect supercell, with a search for lower electronic states, in the DFT code (288 atoms): 61 s on one H200."]}